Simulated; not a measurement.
{"formula": "Fr2SnTeSe2", "space_group": "C2/m", "property": "electric field gradients and quadrupole couplings", "method": {"name": "r²SCAN+rVV10", "program": "dft", "known_error": "In our tests on 74 crystals, 83 quadrupole couplings of various elements lay typically 10% from the measured ones, and within 25% four times in five, though small ones can be far off."}, "notes": ["The gradients are for atoms at rest. Vzz is the tensor's principal value of largest size. A site's number counts its element's sites in the structure's order.", "Spin–orbit coupling is left out, which can move the gradients at and beside Sn and Te. In our tests it moved some heavy elements' by next to nothing, and Bi's in Bi₂Se₃ by over half.", "We haven't compared a gradient at Fr1 and Fr2 with measurement, so the known error doesn't cover it.", "The remaining notes are on the crystal's structure and ground state.", "Nearly all the compounds of Fr from which the hull is built are copies of like elements' compounds, so a missing competing phase is likelier than usual.", "The gap in r²SCAN+rVV10 is typically 20 to 30% too narrow, by our tests."], "values": {"sites": {"Fr1": {"Vzz_1e21_V_per_m2": 14.9, "asymmetry": 0.4, "Vzz_axis": "at 44° to its shortest bond (to Se)"}, "Fr2": {"Vzz_1e21_V_per_m2": 11.6, "asymmetry": 0.66, "Vzz_axis": "at 57° to its shortest bond (to Se)"}, "Sn": {"Vzz_1e21_V_per_m2": -13.1, "asymmetry": 0.79}, "Te": {"Vzz_1e21_V_per_m2": 64.7, "asymmetry": 0.03}, "Se1": {"Vzz_1e21_V_per_m2": -29.9, "asymmetry": 0.38}, "Se2": {"Vzz_1e21_V_per_m2": 36.4, "asymmetry": 0.15}}}, "structure": {"cell": {"a": 14.788, "b": 7.726, "c": 10.854, "beta": 123.78}, "sites": [["Fr", "4i", 0.0802, 0, 0.3608], ["Fr", "4i", 0.2804, 0, 0.153], ["Sn", "4i", 0.3837, 0, 0.8132], ["Te", "4i", 0.4027, 0, 0.5809], ["Se", "4g", 0, 0.251, 0], ["Se", "4i", 0.1998, 0, 0.7661]], "relaxed_in": "r²SCAN+rVV10", "starting_structure": "a guess, made by putting other elements into another crystal's structure, with its cell estimated from like compounds, by learned potentials and a fit to DFT's volumes"}, "ground_state": {"method": "r²SCAN+rVV10", "program": "dft", "energy_above_hull_meV_per_atom": 0, "magnetic_order": "none"}, "run_times": {"this_property": ["r²SCAN+rVV10 single point with electric field gradients (12 atoms, 100 k-points): 27 s on 16 vCPUs (Intel Xeon)."]}}